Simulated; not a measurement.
{"series": "Selective deposition: each precursor on a layer of tBuCOOH [pivalic acid] on bare Cu(111)", "what_changes": "the precursor", "about": "These values are gathered from the members' own records, and the series may have further members that aren't given here. A pair of members is compared in the methods that have both. The methods disagree on it if two put it in opposite orders, each by more than any stated margin, and it's otherwise too close to tell if one is within that margin. Signs are counted likewise. A percentage is null where the mean size is within the margin. Agreement between methods doesn't show that they're right.", "quantities": [{"quantity": "the whole precursor's adsorption energy on the full layer, in eV", "methods_and_checks": ["Plane-wave PAW DFT on slabs in the DFT code. Learned potentials proposed the structures, r²SCAN+rVV10 converged them, and any other method is a single point on those. Energies have no zero-point terms. Each member has the fastest of its searched reactions, by transition-state theory at 250 °C and 10 Pa, so the sort can change along the series. A product can fall back until its by-product leaves, or until a further step uses it up, which is assumed to take a second. An H atom that splits off an arriving molecule on a metal is assumed not to return. The layer is one packing in a small periodic cell, on an ideal slab, and a missing molecule repeats in every cell. A real layer has a range of gaps, and boundaries and dirt, and can spread aside to make room. A co-reactant can also change it, as by hydrolysing a silane's remaining ligands. So these numbers don't say whether a real film grows. No barrier in a layer has been checked against a measurement. Forty cases on layers were searched again, from another seed and with twice the effort. In r²SCAN+rVV10, 76 bound states moved by 0.06 eV on average (5% of the binding), and three were lower by 0.2 to 0.9 eV. 126 reactions' tops moved by 0.15 eV (13% of their mean distance from the gas's level): 12 were lower by 0.2 to 1.3 eV, and 14 higher by 0.2 to 1.0. So the fastest rate at 250 °C moved over a hundredfold on 17 of 75 faces. Both searches share their potentials and their rules for sites, and can miss the same path. These are calculated steps on ideal slabs, and no forecast of whether or where a film grows, even where the methods agree. A rule that we built on such steps called 22 of 50 published cases of selective deposition rightly (44%), where always saying “no selectivity” gets 25."], "members": [{"member": "HfCl₄ [hafnium tetrachloride]", "r²SCAN+rVV10": -0.35, "rev-vdW-DF2": -0.3, "optB88-vdW": -0.46}, {"member": "HfCp(NMe₂)₃ [(cyclopentadienyl)tris(dimethylamido)hafnium]", "r²SCAN+rVV10": -0.62, "rev-vdW-DF2": -0.57, "optB88-vdW": -0.84}, {"member": "Ru(EtCp)₂ [bis(ethylcyclopentadienyl)ruthenium]", "r²SCAN+rVV10": -0.55, "rev-vdW-DF2": -0.49, "optB88-vdW": -0.72}, {"member": "Ru(tmm)(CO)₃ [tricarbonyl(trimethylenemethane)ruthenium]", "r²SCAN+rVV10": -0.46, "rev-vdW-DF2": -0.4, "optB88-vdW": -0.6}, {"member": "RuO₄ [ruthenium tetroxide]", "r²SCAN+rVV10": -3.64, "rev-vdW-DF2": -2.31, "optB88-vdW": -2.5}]}, {"quantity": "the energy of the fastest reaction's top on the full layer, from the reactants, in eV"}, {"quantity": "the whole precursor's adsorption energy on the layer with one molecule missing, in eV", "methods_and_checks": ["Plane-wave PAW DFT on slabs in the DFT code. Learned potentials proposed the structures, r²SCAN+rVV10 converged them, and any other method is a single point on those. Energies have no zero-point terms. Each member has the fastest of its searched reactions, by transition-state theory at 250 °C and 10 Pa, so the sort can change along the series. A product can fall back until its by-product leaves, or until a further step uses it up, which is assumed to take a second. An H atom that splits off an arriving molecule on a metal is assumed not to return. The layer is one packing in a small periodic cell, on an ideal slab, and a missing molecule repeats in every cell. A real layer has a range of gaps, and boundaries and dirt, and can spread aside to make room. A co-reactant can also change it, as by hydrolysing a silane's remaining ligands. So these numbers don't say whether a real film grows. No barrier in a layer has been checked against a measurement. Forty cases on layers were searched again, from another seed and with twice the effort. In r²SCAN+rVV10, 76 bound states moved by 0.06 eV on average (5% of the binding), and three were lower by 0.2 to 0.9 eV. 126 reactions' tops moved by 0.15 eV (13% of their mean distance from the gas's level): 12 were lower by 0.2 to 1.3 eV, and 14 higher by 0.2 to 1.0. So the fastest rate at 250 °C moved over a hundredfold on 17 of 75 faces. Both searches share their potentials and their rules for sites, and can miss the same path. These are calculated steps on ideal slabs, and no forecast of whether or where a film grows, even where the methods agree. A rule that we built on such steps called 22 of 50 published cases of selective deposition rightly (44%), where always saying “no selectivity” gets 25."], "members": [{"member": "HfCl₄ [hafnium tetrachloride]", "r²SCAN+rVV10": -2.33, "rev-vdW-DF2": -1.8, "optB88-vdW": -1.97}, {"member": "HfCp(NMe₂)₃ [(cyclopentadienyl)tris(dimethylamido)hafnium]", "r²SCAN+rVV10": -1.33, "rev-vdW-DF2": -0.93, "optB88-vdW": -1.39}, {"member": "Ru(EtCp)₂ [bis(ethylcyclopentadienyl)ruthenium]", "r²SCAN+rVV10": -0.82, "rev-vdW-DF2": -0.39, "optB88-vdW": -0.8}, {"member": "Ru(tmm)(CO)₃ [tricarbonyl(trimethylenemethane)ruthenium]", "r²SCAN+rVV10": -1.16, "rev-vdW-DF2": -0.32, "optB88-vdW": -0.47}, {"member": "RuO₄ [ruthenium tetroxide]", "r²SCAN+rVV10": -4.1, "rev-vdW-DF2": -3.04, "optB88-vdW": -3.21}]}, {"quantity": "the energy of the fastest reaction's top on the layer with one molecule missing, from the reactants, in eV"}]}